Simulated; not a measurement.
{"material": "I4₁/amd CaCrO₄(101) on R3m InGaZnO₄(11-20)", "family": "junctions of semiconductors and insulators", "design": {"substrate": "InGaZnO4", "film": "CaCrO4", "fit": 1}, "method": "One abrupt interface between two stoichiometric slabs in vacuum, at 0 K, with the film strained to the substrate. Indices are on the axes of each space group's standard setting. Each crystal was relaxed beforehand in r²SCAN+rVV10 in VASP. The learned potential PET-MAD ranked its faces and endings, and with D3 chose the arrangement, and but for magnetic metals and some other magnets set the film's thinning and inner displacements and each slab's far face, which DFT holds as they are. r²SCAN+rVV10 in our DFT code (PAW, 480 eV, dipole correction) relaxed up to 6 Å on each side of the interface, and the same atoms of each slab alone, for up to three pairs of endings. The values are those of the pair with the highest work of separation less the cost of its two cuts, which is the potential's less what the bare slabs gain in DFT. Band edges are those of the unstrained bulk crystals in HSE06, plus any spin–orbit shift from r²SCAN in VASP, lined up by the atoms' potentials in each slab's middle, and followed to the interface along any field there.", "check_against_measurements": {"summary": "The valence offsets were compared with published measurements on 103 pairs, whatever face was measured, and the conduction offsets on 40, many of them derived from measured gaps. They were 0.91 and 0.93 eV off (root mean square). Half of the valence offsets were within 0.38 eV, but 19 missed by over 1 eV, and the worst by 3.9 eV. Sorted afterwards, those with a face that is said to be made neutral by a partly filled plane, or with a warning of a field, did no better than predicting no change, and those with a gap of over 6 eV were about 1.2 eV off. The work and the dipole are unchecked. About a fifth of the library was added after this comparison: most of its magnets, ordered alloys and semimetals, every crystal of over 24 atoms, and those with Pr, Nd or a noble gas.", "properties": {"valence offset": {"bar": "missed, with a mean error in a change of 0.92 eV, against a bar of 0.35 and 1.76 for predicting no change", "least_change_taken_as_resolved": "0.95 eV"}, "conduction offset": {"bar": "missed, with a mean error in a change of 0.70 eV, against a bar of 0.35 and 1.42 for predicting no change", "least_change_taken_as_resolved": "0.95 eV"}}}, "known_limit": "Our DFT code often warns that a k-mesh, which is shifted off Γ, lacks the crystal's symmetry. For 107 bulk crystals with that warning, the HSE06 gaps were within 0.1 eV of VASP's. Its effect on the slabs is untested.", "warnings": ["InGaZnO₄ is a small ordered cell, which stands for a crystal whose mixed atoms are usually disordered. Its gap and band edges may differ from a random one's by a few tenths of an eV.", "Nothing tests how far the two crystals would react in time, or whether this interface could be grown. Other faces, endings or oxygen contents can give very different values."], "substrate": {"formula": "InGaZnO4", "space_group": "R3m", "lattice_lengths_A": [3.31, 3.31, 25.721], "face": "(11-20)", "cells_in_the_ending": 1, "outer_planes_before_relaxing": "InGaZnO₄, InGaZnO₄ at 1.7 Å", "on_the_relaxed_bare_face": "each element's outermost atom lies at a depth of 0.0 Å for O, 0.3 Å for In, 0.3 Å for Ga and 0.4 Å for Zn", "hse06_gap_eV": 2.99, "r2scan_rvv10_gap_without_spin_orbit_coupling_eV": 1.71, "spin_orbit_coupling_included": true, "bare_ionisation_energy_eV": 7.15, "bare_electron_affinity_eV": 4.16}, "film": {"formula": "CaCrO4", "space_group": "I4_1/amd", "lattice_lengths_A": [7.217, 7.217, 6.256], "face": "(101)", "cells_in_the_ending": 1, "outer_planes_before_relaxing": "Ca, O₂ at 0.4 Å, O at 0.7 Å, CrO at 1.1 Å", "on_the_relaxed_bare_face": "each element's outermost atom lies at a depth of 0.0 Å for O, 0.1 Å for Ca and 0.8 Å for Cr", "note": "The lattice lengths are the unstrained crystal's, and the bare levels the strained film's.", "hse06_gap_eV": 3.56, "r2scan_rvv10_gap_without_spin_orbit_coupling_eV": 2.47, "spin_orbit_coupling_included": false, "bare_ionisation_energy_eV": 6.74, "bare_electron_affinity_eV": 3.18}, "fit": "3 cells of CaCrO₄(101) on 2 of InGaZnO₄(11-20), with [10-1] along [2-201], in 98.3 Å² and 298 atoms; the film is strained by −1.7% and −3.3% in the plane and +2.0% along its normal", "values": {"valence_offset_eV": -1.08, "conduction_offset_eV": -0.51, "work_of_separation_J_per_m2": 0.9, "shortest_distance_across_A": 2.07, "interface_dipole_eV": -1.49, "alignment": "staggered (type II), with the lower conduction edge in CaCrO₄ and the higher valence edge in InGaZnO₄"}, "standard_errors": {}, "definitions": {"valence_offset_eV": "The film's valence edge less the substrate's.", "conduction_offset_eV": "The film's conduction edge less the substrate's.", "work_of_separation_J_per_m2": "The energy to part the interface into two relaxed slabs, with the film still strained.", "shortest_distance_across_A": "The shortest distance between an atom of the substrate and one of the film.", "interface_dipole_eV": "How far joining raises the film's levels against the substrate's, from where a common vacuum level puts them."}, "search": ["the learned potential PET-MAD, with D3's dispersion, relaxed 32 placings of 2 pairs of endings, and has a work of separation of 0.91 J/m² for this one", "InGaZnO₄ ends, before relaxing and in one cell of its face, in InGaZnO₄, InGaZnO₄ at 1.7 Å", "CaCrO₄ ends, before relaxing and in one cell of its face, in Ca, O₂ at 0.4 Å, O at 0.7 Å, CrO at 1.1 Å"], "other_endings": ["in the same DFT with CaCrO₄ ending in O, CrO at 1.7 Å, O₂ at 2.4 Å, Ca at 2.8 Å, which ranks 0.57 J/m² behind: valence offset −2.30 eV, conduction offset −1.72 eV, dipole +0.38 eV and work of separation 0.32 J/m², with a bare ionisation energy of 9.83 eV for CaCrO₄ and O–Zn nearest across (its joined cell's furthest atom, of O, moved 1.63 Å; less sure, for charge in r²SCAN's own bands and a rearranged joined cell)"], "bonding": "shortest distance across 2.07 Å (O–Ga, the film's atom first); contacts within 1.17 times their covalent radii and 0.7 Å of both atoms' shortest: O–Ga 2.0 per nm² at 2.07–2.18 Å, O–In 2.0 per nm² at 2.21–2.30 Å, Ca–O 5.1 per nm² at 2.29–2.61 Å", "structure": {"cell_A": [[-3.822, 8.574, 0.0], [-11.466, 0.0, 0.0], [0.0, 0.0, 50.4]], "symbols": "Zn In Ga O O O O Zn In Ga O O O O Zn In Ga O O O O Zn In Ga O O O O Zn In Ga O O O O Zn In Ga O O O O Zn In Ga O O O O Zn In Ga O O O O Zn In Ga O O O O Zn In Ga O O O O Zn In Ga O O O O Zn In Ga O O O O Zn In Ga O O O O Zn In Ga O O O O Zn In Ga O O O O Zn In Ga O O O O Zn In Ga O O O O Zn In Ga O O O O Zn In Ga O O O O Zn In Ga O O O O Zn In Ga O O O O Zn In Ga O O O O Ca O O O O Cr Cr O O O O Ca Ca O O O O Cr Cr O O O O Ca Ca O O O O Cr Cr O O O O Ca Ca O O O O Cr Cr O O O O Ca Ca O O O O Cr Cr O O O O Ca Ca O O O O Cr Cr O O O O Ca Ca O O O O Cr Cr O O O O Ca Ca O O O O Cr Cr O O O O Ca Ca O O O O Cr Cr O O O O Ca Ca O O O O Cr Cr O O O O Ca Ca O O O O Cr Cr O O O O Ca Ca O O O O Cr Cr O O O O Ca", "substrate_atoms": 154, "positions_from_the_learned_potential_A": [[-11.1, 0.28, 7.48], [-3.8, 3.44, 7.37], [-13.57, 6.02, 7.38], [-3.95, 5.73, 7.25], [-13.36, 7.83, 7.14], [-13.31, 4.18, 7.11], [-11.15, 2.14, 7.22], [-6.64, 8.57, 8.76], [-12.4, 3.05, 8.78], [-10.54, 6.09, 8.86], [-12.43, 6.1, 8.93], [-10.44, 8.07, 8.75], [-4.85, 4.14, 9.1], [-2.82, 2.0, 8.78], [-15.27, 8.55, 10.53], [-3.82, 2.96, 10.54], [-13.38, 6.05, 10.54], [-3.82, 6.18, 10.52], [-13.33, 8.07, 10.48], [-1.95, 4.1, 10.51], [-11.49, 1.94, 10.51], [-2.87, 0.01, 12.17], [-12.42, 3.03, 12.17], [-10.51, 6.06, 12.17], [-12.42, 6.07, 12.17], [-10.51, 8.02, 12.17], [-4.78, 4.11, 12.17], [-2.87, 1.97, 12.17], [-11.47, 0.01, 13.82], [-3.82, 3.03, 13.82], [-13.38, 6.06, 13.82], [-3.82, 6.07, 13.82], [-13.38, 8.02, 13.82], [-1.91, 4.11, 13.82], [-11.47, 1.97, 13.82], [-2.87, 0.01, 15.48], [-12.42, 3.03, 15.48], [-10.51, 6.06, 15.48], [-12.42, 6.07, 15.48], [-10.51, 8.02, 15.48], [-4.78, 4.11, 15.48], [-2.87, 1.97, 15.48], [-11.47, 0.01, 17.13], [-3.82, 3.03, 17.13], [-13.38, 6.06, 17.13], [-3.82, 6.07, 17.13], [-13.38, 8.02, 17.13], [-1.91, 4.11, 17.13], [-11.47, 1.97, 17.13], [-2.87, 0.01, 18.79], [-12.42, 3.03, 18.79], [-10.51, 6.06, 18.79], [-12.42, 6.07, 18.79], [-10.51, 8.02, 18.79], [-4.78, 4.11, 18.79], [-2.87, 1.97, 18.79], [-15.24, 8.55, 20.41], [-3.83, 2.96, 20.41], [-13.36, 6.03, 20.44], [-3.79, 6.17, 20.4], [-13.3, 8.06, 20.5], [-1.93, 4.08, 20.44], [-11.47, 1.94, 20.43], [-6.64, 8.57, 22.08], [-12.4, 2.99, 22.13], [-10.52, 6.06, 22.14], [-12.41, 6.03, 22.05], [-10.42, 8.08, 22.26], [-4.88, 4.14, 21.83], [-2.88, 1.99, 22.15], [-10.93, 0.09, 23.43], [-3.84, 3.46, 23.56], [-13.53, 5.91, 23.67], [-3.88, 5.79, 23.57], [-13.13, 7.76, 23.87], [-1.83, 4.03, 23.77], [-11.29, 1.95, 23.73], [-5.37, 0.28, 7.48], [-9.53, 3.44, 7.37], [-7.84, 6.02, 7.38], [-9.68, 5.73, 7.25], [-7.63, 7.83, 7.14], [-7.58, 4.18, 7.11], [-5.42, 2.14, 7.22], [-12.37, 8.57, 8.76], [-6.66, 3.05, 8.78], [-4.81, 6.09, 8.86], [-6.7, 6.1, 8.93], [-4.71, 8.07, 8.75], [-10.59, 4.14, 9.1], [-8.55, 2.0, 8.78], [-9.53, 8.55, 10.53], [-9.55, 2.96, 10.54], [-7.65, 6.05, 10.54], [-9.55, 6.18, 10.52], [-7.6, 8.07, 10.48], [-7.68, 4.1, 10.51], [-5.75, 1.94, 10.51], [-8.6, 0.01, 12.17], [-6.69, 3.03, 12.17], [-4.78, 6.06, 12.17], [-6.69, 6.07, 12.17], [-4.78, 8.02, 12.17], [-10.51, 4.11, 12.17], [-8.6, 1.97, 12.17], [-5.73, 0.01, 13.82], [-9.55, 3.03, 13.82], [-7.64, 6.06, 13.82], [-9.55, 6.07, 13.82], [-7.64, 8.02, 13.82], [-7.64, 4.11, 13.82], [-5.73, 1.97, 13.82], [-8.6, 0.01, 15.48], [-6.69, 3.03, 15.48], [-4.78, 6.06, 15.48], [-6.69, 6.07, 15.48], [-4.78, 8.02, 15.48], [-10.51, 4.11, 15.48], [-8.6, 1.97, 15.48], [-5.73, 0.01, 17.13], [-9.55, 3.03, 17.13], [-7.64, 6.06, 17.13], [-9.55, 6.07, 17.13], [-7.64, 8.02, 17.13], [-7.64, 4.11, 17.13], [-5.73, 1.97, 17.13], [-8.6, 0.01, 18.79], [-6.69, 3.03, 18.79], [-4.78, 6.06, 18.79], [-6.69, 6.07, 18.79], [-4.78, 8.02, 18.79], [-10.51, 4.11, 18.79], [-8.6, 1.97, 18.79], [-9.56, 8.55, 20.47], [-9.55, 2.98, 20.45], [-7.66, 6.07, 20.43], [-9.58, 6.15, 20.47], [-7.64, 8.07, 20.41], [-7.69, 4.11, 20.42], [-5.78, 1.94, 20.44], [-12.31, 8.57, 22.16], [-6.72, 3.09, 22.1], [-4.81, 6.11, 22.03], [-6.68, 6.16, 22.03], [-4.66, 8.09, 22.17], [-10.53, 4.08, 22.01], [-8.6, 1.99, 22.21], [-5.46, 0.39, 23.68], [-9.56, 3.34, 23.77], [-7.87, 6.15, 23.72], [-9.77, 5.83, 23.83], [-7.67, 7.98, 23.6], [-7.62, 4.29, 23.67], [-5.59, 2.29, 23.79], [-5.99, 3.0, 43.24], [-6.86, 8.15, 43.28], [-9.28, 7.14, 43.29], [-6.98, 5.11, 42.68], [-5.1, 1.11, 42.53], [-8.29, 8.16, 42.5], [-6.81, 4.84, 41.1], [-6.12, 3.35, 41.0], [-8.14, 7.82, 40.9], [-3.14, 2.04, 40.3], [-7.17, 0.27, 40.38], [-5.29, 1.45, 39.94], [-7.63, 6.72, 38.79], [-9.83, 6.18, 38.39], [-5.73, 7.91, 38.3], [-4.73, 0.3, 37.99], [-6.66, 4.89, 37.61], [-6.11, 3.35, 37.53], [-8.42, 8.56, 36.37], [-7.86, 7.02, 36.29], [-5.97, 3.04, 35.91], [-5.97, 0.0, 35.5], [-3.71, 1.14, 35.6], [-6.92, 5.2, 35.12], [-5.43, 1.81, 33.96], [-6.37, 7.0, 33.57], [-8.64, 5.88, 33.48], [-6.37, 3.98, 33.17], [-8.3, 8.57, 32.79], [-7.75, 7.03, 32.71], [-6.23, 3.66, 31.55], [-5.68, 2.13, 31.47], [-7.61, 6.72, 31.09], [-2.52, 0.82, 30.68], [-10.44, 7.67, 30.78], [-4.72, 0.3, 30.27], [-7.06, 5.55, 29.2], [-4.13, 2.16, 28.75], [-6.51, 1.17, 28.9], [-8.08, 7.47, 28.04], [-6.27, 3.78, 27.99], [-5.61, 2.25, 28.05], [-7.93, 7.63, 26.41], [-7.35, 6.18, 25.71], [-5.56, 1.82, 26.52], [-9.39, 7.94, 25.72], [-3.16, 0.32, 26.12], [-6.47, 3.83, 25.6], [-0.9, 0.14, 43.24], [-13.23, 5.29, 43.28], [-4.18, 4.28, 43.29], [-1.88, 2.25, 42.68], [-3.83, 6.82, 42.53], [-3.19, 5.3, 42.5], [-1.72, 1.99, 41.1], [-1.03, 0.49, 41.0], [-3.05, 4.96, 40.9], [-13.33, 7.75, 40.3], [-5.9, 5.98, 40.38], [-4.02, 7.17, 39.94], [-2.53, 3.86, 38.79], [-4.73, 3.33, 38.39], [-12.1, 5.06, 38.3], [-3.46, 6.01, 37.99], [-1.57, 2.03, 37.61], [-1.02, 0.49, 37.53], [-3.32, 5.7, 36.37], [-2.77, 4.16, 36.29], [-0.88, 0.18, 35.91], [-4.7, 5.72, 35.5], [-13.9, 6.85, 35.6], [-1.82, 2.34, 35.12], [-4.15, 7.53, 33.96], [-12.74, 4.15, 33.57], [-3.54, 3.02, 33.48], [-1.28, 1.12, 33.17], [-3.21, 5.71, 32.79], [-2.66, 4.17, 32.71], [-1.14, 0.8, 31.55], [-4.41, 7.84, 31.47], [-2.52, 3.86, 31.09], [-12.71, 6.54, 30.68], [-5.35, 4.81, 30.78], [-3.47, 6.06, 30.27], [-1.94, 2.67, 29.16], [-14.3, 7.74, 28.55], [-5.27, 6.86, 28.78], [-3.11, 4.93, 28.14], [-1.07, 0.86, 28.01], [-4.34, 7.89, 27.89], [-2.78, 4.56, 26.6], [-1.87, 3.22, 26.71], [-4.43, 7.51, 26.33], [-4.14, 4.16, 25.74], [-13.42, 5.78, 25.82], [-1.23, 1.37, 25.61], [-11.09, 5.85, 43.24], [-8.14, 2.43, 43.28], [-10.55, 1.42, 43.29], [-12.08, 7.97, 42.68], [-10.2, 3.96, 42.53], [-9.56, 2.44, 42.5], [-11.91, 7.7, 41.1], [-11.22, 6.2, 41.0], [-9.42, 2.1, 40.9], [-8.24, 4.89, 40.3], [-12.27, 3.13, 40.38], [-10.39, 4.31, 39.94], [-8.9, 1.0, 38.79], [-11.1, 0.47, 38.39], [-7.0, 2.2, 38.3], [-9.83, 3.16, 37.99], [-11.76, 7.75, 37.61], [-11.21, 6.21, 37.53], [-9.69, 2.84, 36.37], [-9.14, 1.31, 36.29], [-11.07, 5.9, 35.91], [-11.07, 2.86, 35.5], [-8.8, 3.99, 35.6], [-12.02, 8.06, 35.12], [-10.52, 4.67, 33.96], [-7.65, 1.29, 33.57], [-9.91, 0.16, 33.48], [-11.47, 6.83, 33.17], [-9.58, 2.85, 32.79], [-9.03, 1.31, 32.71], [-11.33, 6.52, 31.55], [-10.78, 4.99, 31.47], [-8.89, 1.0, 31.09], [-7.61, 3.68, 30.68], [-11.72, 1.96, 30.78], [-9.81, 3.16, 30.3], [-12.13, 8.33, 29.15], [-9.13, 4.81, 28.56], [-11.58, 3.99, 28.8], [-9.26, 1.95, 28.27], [-11.14, 6.53, 27.95], [-10.63, 4.97, 27.9], [-9.12, 1.51, 26.7], [-8.15, 0.2, 26.67], [-10.65, 4.58, 26.32], [-10.55, 1.08, 26.13], [-8.57, 2.73, 25.67], [-11.33, 6.82, 25.56]], "relaxed_positions_A": [[-11.1, 0.28, 7.48], [-3.8, 3.44, 7.37], [-13.57, 6.02, 7.38], [-3.95, 5.73, 7.25], [-13.36, 7.83, 7.14], [-13.31, 4.18, 7.11], [-11.15, 2.14, 7.22], [-6.64, 8.57, 8.76], [-12.4, 3.05, 8.78], [-10.54, 6.09, 8.86], [-12.43, 6.1, 8.93], [-10.44, 8.07, 8.75], [-4.85, 4.14, 9.1], [-2.82, 2.0, 8.78], [-15.27, 8.55, 10.53], [-3.82, 2.96, 10.54], [-13.38, 6.05, 10.54], [-3.82, 6.18, 10.52], [-13.33, 8.07, 10.48], [-1.95, 4.1, 10.51], [-11.49, 1.94, 10.51], [-2.87, 0.01, 12.17], [-12.42, 3.03, 12.17], [-10.51, 6.06, 12.17], [-12.42, 6.07, 12.17], [-10.51, 8.02, 12.17], [-4.78, 4.11, 12.17], [-2.87, 1.97, 12.17], [-11.47, 0.01, 13.82], [-3.82, 3.03, 13.82], [-13.38, 6.06, 13.82], [-3.82, 6.07, 13.82], [-13.38, 8.02, 13.82], [-1.91, 4.11, 13.82], [-11.47, 1.97, 13.82], [-2.87, 0.01, 15.48], [-12.42, 3.03, 15.48], [-10.51, 6.06, 15.48], [-12.42, 6.07, 15.48], [-10.51, 8.02, 15.48], [-4.78, 4.11, 15.48], [-2.87, 1.97, 15.48], [-11.47, 0.01, 17.13], [-3.82, 3.03, 17.13], [-13.38, 6.06, 17.13], [-3.82, 6.07, 17.13], [-13.38, 8.02, 17.13], [-1.91, 4.11, 17.13], [-11.47, 1.97, 17.13], [-2.87, 0.01, 18.79], [-12.42, 3.03, 18.79], [-10.51, 6.06, 18.79], [-12.42, 6.07, 18.79], [-10.51, 8.02, 18.79], [-4.78, 4.11, 18.79], [-2.87, 1.97, 18.79], [-15.23, 8.56, 20.4], [-3.83, 2.96, 20.41], [-13.36, 6.03, 20.43], [-3.79, 6.17, 20.4], [-13.3, 8.05, 20.51], [-1.93, 4.08, 20.44], [-11.47, 1.95, 20.43], [-6.63, 8.58, 22.08], [-12.4, 2.99, 22.13], [-10.52, 6.06, 22.14], [-12.4, 6.03, 22.05], [-10.42, 8.08, 22.26], [-4.87, 4.14, 21.84], [-2.88, 2.0, 22.16], [-10.92, 0.07, 23.42], [-3.83, 3.46, 23.56], [-13.52, 5.91, 23.66], [-3.87, 5.8, 23.55], [-13.12, 7.75, 23.88], [-1.82, 4.03, 23.77], [-11.29, 1.94, 23.73], [-5.37, 0.28, 7.48], [-9.53, 3.44, 7.37], [-7.84, 6.02, 7.38], [-9.68, 5.73, 7.25], [-7.63, 7.83, 7.14], [-7.58, 4.18, 7.11], [-5.42, 2.14, 7.22], [-12.37, 8.57, 8.76], [-6.66, 3.05, 8.78], [-4.81, 6.09, 8.86], [-6.7, 6.1, 8.93], [-4.71, 8.07, 8.75], [-10.59, 4.14, 9.1], [-8.55, 2.0, 8.78], [-9.53, 8.55, 10.53], [-9.55, 2.96, 10.54], [-7.65, 6.05, 10.54], [-9.55, 6.18, 10.52], [-7.6, 8.07, 10.48], [-7.68, 4.1, 10.51], [-5.75, 1.94, 10.51], [-8.6, 0.01, 12.17], [-6.69, 3.03, 12.17], [-4.78, 6.06, 12.17], [-6.69, 6.07, 12.17], [-4.78, 8.02, 12.17], [-10.51, 4.11, 12.17], [-8.6, 1.97, 12.17], [-5.73, 0.01, 13.82], [-9.55, 3.03, 13.82], [-7.64, 6.06, 13.82], [-9.55, 6.07, 13.82], [-7.64, 8.02, 13.82], [-7.64, 4.11, 13.82], [-5.73, 1.97, 13.82], [-8.6, 0.01, 15.48], [-6.69, 3.03, 15.48], [-4.78, 6.06, 15.48], [-6.69, 6.07, 15.48], [-4.78, 8.02, 15.48], [-10.51, 4.11, 15.48], [-8.6, 1.97, 15.48], [-5.73, 0.01, 17.13], [-9.55, 3.03, 17.13], [-7.64, 6.06, 17.13], [-9.55, 6.07, 17.13], [-7.64, 8.02, 17.13], [-7.64, 4.11, 17.13], [-5.73, 1.97, 17.13], [-8.6, 0.01, 18.79], [-6.69, 3.03, 18.79], [-4.78, 6.06, 18.79], [-6.69, 6.07, 18.79], [-4.78, 8.02, 18.79], [-10.51, 4.11, 18.79], [-8.6, 1.97, 18.79], [-9.56, 8.56, 20.47], [-9.55, 2.98, 20.45], [-7.66, 6.07, 20.43], [-9.58, 6.15, 20.47], [-7.64, 8.07, 20.42], [-7.7, 4.11, 20.42], [-5.78, 1.95, 20.45], [-12.3, 8.58, 22.16], [-6.72, 3.09, 22.1], [-4.81, 6.11, 22.02], [-6.69, 6.15, 22.03], [-4.66, 8.09, 22.16], [-10.53, 4.08, 22.03], [-8.6, 2.0, 22.23], [-5.47, 0.4, 23.69], [-9.57, 3.33, 23.78], [-7.88, 6.15, 23.71], [-9.78, 5.86, 23.83], [-7.68, 7.98, 23.59], [-7.63, 4.29, 23.68], [-5.6, 2.3, 23.81], [-5.98, 3.01, 43.21], [-6.85, 8.16, 43.25], [-9.27, 7.15, 43.26], [-6.97, 5.12, 42.65], [-5.09, 1.12, 42.5], [-8.28, 8.17, 42.46], [-6.8, 4.86, 41.07], [-6.12, 3.36, 40.97], [-8.14, 7.83, 40.86], [-3.13, 2.05, 40.27], [-7.16, 0.28, 40.34], [-5.28, 1.47, 39.91], [-7.62, 6.73, 38.76], [-9.82, 6.2, 38.36], [-5.72, 7.93, 38.27], [-4.72, 0.31, 37.96], [-6.65, 4.9, 37.58], [-6.1, 3.36, 37.49], [-8.41, 8.57, 36.34], [-7.85, 7.04, 36.25], [-5.96, 3.05, 35.87], [-5.96, 0.02, 35.47], [-3.7, 1.15, 35.56], [-6.91, 5.22, 35.09], [-5.42, 1.82, 33.92], [-6.36, 7.02, 33.54], [-8.63, 5.89, 33.45], [-6.36, 3.99, 33.14], [-8.29, 8.58, 32.76], [-7.74, 7.04, 32.67], [-6.23, 3.68, 31.52], [-5.67, 2.14, 31.43], [-7.6, 6.73, 31.05], [-2.51, 0.84, 30.65], [-10.43, 7.69, 30.74], [-4.71, 0.32, 30.24], [-7.05, 5.56, 29.16], [-4.12, 2.15, 28.73], [-6.51, 1.2, 28.9], [-8.08, 7.48, 28.02], [-6.25, 3.79, 27.97], [-5.61, 2.26, 28.04], [-7.92, 7.64, 26.4], [-7.35, 6.19, 25.71], [-5.57, 1.82, 26.51], [-9.38, 7.96, 25.7], [-3.14, 0.33, 26.11], [-6.5, 3.79, 25.6], [-0.89, 0.15, 43.21], [-13.22, 5.31, 43.25], [-4.17, 4.3, 43.26], [-1.88, 2.27, 42.65], [-3.82, 6.84, 42.5], [-3.18, 5.32, 42.46], [-1.71, 2.0, 41.07], [-1.02, 0.5, 40.97], [-3.04, 4.97, 40.86], [-13.32, 7.77, 40.27], [-5.89, 6.0, 40.34], [-4.01, 7.18, 39.91], [-2.52, 3.87, 38.76], [-4.72, 3.34, 38.36], [-12.09, 5.07, 38.27], [-3.45, 6.03, 37.96], [-1.56, 2.04, 37.58], [-1.01, 0.51, 37.49], [-3.31, 5.71, 36.34], [-2.76, 4.18, 36.25], [-0.87, 0.19, 35.87], [-4.69, 5.73, 35.47], [-13.89, 6.87, 35.56], [-1.82, 2.36, 35.09], [-4.14, 7.54, 33.92], [-12.73, 4.16, 33.54], [-3.53, 3.03, 33.45], [-1.27, 1.13, 33.14], [-3.2, 5.72, 32.76], [-2.65, 4.18, 32.67], [-1.13, 0.82, 31.52], [-4.4, 7.86, 31.43], [-2.51, 3.87, 31.05], [-12.7, 6.55, 30.65], [-5.34, 4.83, 30.74], [-3.47, 6.07, 30.24], [-1.93, 2.67, 29.13], [-14.28, 7.73, 28.52], [-5.25, 6.88, 28.76], [-3.13, 4.92, 28.14], [-1.03, 0.88, 27.99], [-4.32, 7.9, 27.86], [-2.78, 4.56, 26.6], [-1.85, 3.22, 26.71], [-4.42, 7.52, 26.3], [-4.14, 4.16, 25.73], [-13.42, 5.77, 25.83], [-1.19, 1.39, 25.61], [-11.08, 5.87, 43.21], [-8.13, 2.45, 43.25], [-10.54, 1.44, 43.26], [-12.07, 7.98, 42.65], [-10.19, 3.98, 42.5], [-9.55, 2.46, 42.46], [-11.9, 7.72, 41.07], [-11.21, 6.22, 40.97], [-9.41, 2.12, 40.86], [-8.23, 4.91, 40.27], [-12.26, 3.14, 40.34], [-10.38, 4.32, 39.91], [-8.89, 1.01, 38.76], [-11.09, 0.48, 38.36], [-6.99, 2.21, 38.27], [-9.82, 3.17, 37.96], [-11.75, 7.76, 37.58], [-11.2, 6.22, 37.49], [-9.68, 2.86, 36.34], [-9.13, 1.32, 36.25], [-11.06, 5.91, 35.87], [-11.06, 2.88, 35.47], [-8.79, 4.01, 35.56], [-12.01, 8.07, 35.09], [-10.51, 4.68, 33.92], [-7.64, 1.3, 33.54], [-9.9, 0.18, 33.45], [-11.46, 6.85, 33.14], [-9.57, 2.86, 32.76], [-9.02, 1.33, 32.67], [-11.32, 6.53, 31.52], [-10.77, 5.0, 31.43], [-8.88, 1.01, 31.05], [-7.6, 3.7, 30.65], [-11.71, 1.97, 30.74], [-9.8, 3.16, 30.25], [-12.12, 8.34, 29.11], [-9.12, 4.81, 28.52], [-11.56, 3.99, 28.77], [-9.27, 1.94, 28.24], [-11.13, 6.53, 27.93], [-10.61, 4.97, 27.86], [-9.11, 1.49, 26.68], [-8.1, 0.21, 26.67], [-10.64, 4.59, 26.28], [-10.51, 1.03, 26.08], [-8.56, 2.72, 25.65], [-11.33, 6.85, 25.55]], "largest_force_eV_per_A": 0.07}, "run_times": ["structure search with the learned potential PET-MAD and D3 (298 atoms): 1,048 s on 16 vCPUs (AMD EPYC).", "r²SCAN+rVV10 potentials and edges of a bulk crystal in our DFT code, 2 runs (7 to 12 atoms): 6 to 7 s each on 16 vCPUs (AMD EPYC, Intel Xeon).", "HSE06 band edges of a bulk crystal in our DFT code, 2 runs (7 to 12 atoms): 10 to 11 s each on 16 vCPUs (AMD EPYC, Intel Xeon).", "r²SCAN+rVV10 relaxation of a slab in our DFT code, 5 runs (144 to 298 atoms): 100 to 2,497 s each on 16 vCPUs (AMD EPYC, Intel Xeon).", "r²SCAN+rVV10 single point of a slab in our DFT code, 2 runs (298 atoms): 294 to 397 s each on 60 vCPUs (Intel Xeon).", "r²SCAN+rVV10 single point of a slab in our DFT code, 3 runs (144 to 154 atoms): 124 to 165 s each on 16 vCPUs (Intel Xeon)."]}